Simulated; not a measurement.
{"formula": "Y3Au4In7", "space_group": "C2/m", "property": "Bader charges", "method": {"name": "r²SCAN, with Bader's analysis of the density", "program": "our DFT code", "known_error": "In our tests on over 100 crystals, our DFT code's and VASP's mean charges of an element differed by 0.01 e in the median, and by about 0.3 e at most, in perchlorates, where our DFT code's match a calculation with all the electrons."}, "notes": ["Sites are numbered by element in the order of the structure's list, and are given only where an element's atoms differ by 0.05 e or more.", "A Bader charge is not an oxidation state: in a salt it's usually smaller, and in an alloy it also counts how the atoms share the space.", "Our own script averages the atoms' charges, and gives any maximum of the density on a bond between two like atoms of a non-metal or metalloid to those atoms.", "Electrons between the atoms, as in an electride, count as an atom's unless the density has a maximum there.", "The values leave out spin–orbit coupling."], "structure": {"cell": {"a": 17.129, "b": 4.432, "c": 10.61, "beta": 127.47}, "sites": [["Y", "2a", 0, 0, 0], ["Y", "4i", 0.3079, 0, 0.3003], ["Au", "4i", 0.1269, 0, 0.838], ["Au", "4i", 0.3519, 0, 0.7498], ["In", "2c", 0, 0, 0.5], ["In", "4i", 0.1666, 0, 0.4356], ["In", "4i", 0.3264, 0, 0.9746], ["In", "4i", 0.4908, 0, 0.6971]], "relaxed_in": "r²SCAN", "starting_structure": "a guess, made by putting other elements into a known structure and scaling its cell"}, "values": {"mean_charges_e": {"Y": 1.72, "Au": -1.43, "In": 0.08}, "charges_of_unlike_sites_e": {"Y1": 1.81, "Y2": 1.67, "Au1": -1.36, "Au2": -1.49, "In1": -0.08, "In2": 0.01, "In3": 0.23, "In4": 0.07}, "mean_basin_volumes_Å3": {"Y": 17.3, "Au": 27.9, "In": 22.3}}, "ground_state": {"method": "r²SCAN", "program": "our DFT code", "energy_above_hull_meV_per_atom": 37, "magnetic_order": "none"}, "run_times": {"this_property": ["Our DFT code, r²SCAN single point with Bader charges (14 atoms, 288 k-points): 28 s on 16 vCPUs (Intel Xeon)."]}}